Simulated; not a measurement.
{"formula": "Sn(AsO4)F", "space_group": "Pnma", "property": "infrared spectrum", "method": {"name": "r²SCAN, from the harmonic vibrations at Γ and the Born charges", "program": "dft", "known_error": "In our tests of r²SCAN on 200 measured infrared and Raman lines of 41 crystals, half of the frequencies were within 1.6% and nine in ten within 7%, soft ones worst, but no intensity was compared with a measurement."}, "notes": ["By symmetry, the optical modes are 13Ag + 8B1g + 13B2g + 8B3g, seen in Raman spectra alone; 12B1u + 7B2u + 12B3u, seen in infrared spectra alone; and 8Au, seen in neither.", "Only a few kinds of bond are examined in naming a mode's motion, so it may also stretch others.", "The lines are at their harmonic, transverse frequencies. Stability away from Γ wasn't calculated. Intensities are areas, averaged over directions and for a mole of the formula as it's written. A relative one has the largest as 100, and is null where symmetry forbids the line. Brackets give the direction of the field that is absorbed. Only the main shares of the kinetic energy are given.", "The values leave out spin–orbit coupling.", "The remaining notes are on the crystal's structure and ground state.", "The gap in r²SCAN is typically 20 to 30% too narrow, by our tests."], "caution": "Some of these results are doubtful; see the notes after them.", "values": {"infrared_active_lines": 31, "strongest_line_cm-1": 877, "its_intensity_km_per_mol": 1115, "total_intensity_km_per_mol": 3966, "highest_polar_longitudinal_frequency_cm-1": 984, "lines": [{"frequency_cm-1": 16, "symmetry": "Au", "relative_intensity": null, "raman_active": false, "kinetic_energy": "O 59%, Sn 23%"}, {"frequency_cm-1": 62, "symmetry": "B3g", "relative_intensity": null, "raman_active": true, "kinetic_energy": "O 78%", "motion": "turns AsO₄ groups"}, {"frequency_cm-1": 68, "symmetry": "B3g", "relative_intensity": null, "raman_active": true, "kinetic_energy": "O 44%, As 36%, Sn 16%", "motion": "shifts AsO₄ groups"}, {"frequency_cm-1": 71, "symmetry": "Ag", "relative_intensity": null, "raman_active": true, "kinetic_energy": "Sn 67%, O 16%"}, {"frequency_cm-1": 77, "symmetry": "B1g", "relative_intensity": null, "raman_active": true, "kinetic_energy": "Sn 45%, O 45%"}, {"frequency_cm-1": 85, "symmetry": "Ag", "relative_intensity": null, "raman_active": true, "kinetic_energy": "As 42%, O 33%, Sn 24%", "motion": "shifts AsO₄ groups"}, {"frequency_cm-1": 94, "symmetry": "B1g", "relative_intensity": null, "raman_active": true, "kinetic_energy": "O 63%, As 19%", "motion": "turns AsO₄ groups"}, {"frequency_cm-1": 99, "symmetry": "B3u (∥ a)", "relative_intensity": 0, "raman_active": false, "kinetic_energy": "Sn 65%, O 24%"}, {"frequency_cm-1": 109, "symmetry": "Au", "relative_intensity": null, "raman_active": false, "kinetic_energy": "Sn 34%, O 28%, F 19%"}, {"frequency_cm-1": 113, "symmetry": "B2g", "relative_intensity": null, "raman_active": true, "kinetic_energy": "Sn 49%, F 27%"}, {"frequency_cm-1": 114, "symmetry": "B3g", "relative_intensity": null, "raman_active": true, "kinetic_energy": "Sn 37%, O 35%, F 26%"}, {"frequency_cm-1": 118, "symmetry": "B1u (∥ c)", "relative_intensity": 0, "raman_active": false, "kinetic_energy": "As 51%, O 43%", "motion": "shifts AsO₄ groups"}, {"frequency_cm-1": 127, "symmetry": "B2g", "relative_intensity": null, "raman_active": true, "kinetic_energy": "As 51%, O 43%", "motion": "shifts AsO₄ groups"}, {"frequency_cm-1": 146, "symmetry": "B2u (∥ b)", "relative_intensity": 0, "raman_active": false, "kinetic_energy": "O 83%", "motion": "turns AsO₄ groups"}, {"frequency_cm-1": 151, "symmetry": "Ag", "relative_intensity": null, "raman_active": true, "kinetic_energy": "Sn 66%, O 29%"}, {"frequency_cm-1": 155, "symmetry": "B3u (∥ a)", "relative_intensity": 6, "raman_active": false, "kinetic_energy": "Sn 41%, O 37%, As 21%"}, {"frequency_cm-1": 157, "symmetry": "B1u (∥ c)", "relative_intensity": 0, "raman_active": false, "kinetic_energy": "Sn 34%, F 34%, O 17%"}, {"frequency_cm-1": 168, "symmetry": "B2u (∥ b)", "relative_intensity": 3, "raman_active": false, "kinetic_energy": "O 69%, F 25%"}, {"frequency_cm-1": 170, "symmetry": "B2g", "relative_intensity": null, "raman_active": true, "kinetic_energy": "Sn 34%, As 30%, O 22%"}, {"frequency_cm-1": 175, "symmetry": "B1g", "relative_intensity": null, "raman_active": true, "kinetic_energy": "O 72%"}, {"frequency_cm-1": 184, "symmetry": "Au", "relative_intensity": null, "raman_active": false, "kinetic_energy": "O 60%, F 33%"}, {"frequency_cm-1": 192, "symmetry": "B1g", "relative_intensity": null, "raman_active": true, "kinetic_energy": "F 73%"}, {"frequency_cm-1": 199, "symmetry": "B3g", "relative_intensity": null, "raman_active": true, "kinetic_energy": "O 51%, F 45%"}, {"frequency_cm-1": 200, "symmetry": "B2u (∥ b)", "relative_intensity": 20, "raman_active": false, "kinetic_energy": "F 58%, O 25%, Sn 17%"}, {"frequency_cm-1": 203, "symmetry": "Au", "relative_intensity": null, "raman_active": false, "kinetic_energy": "O 68%, F 22%"}, {"frequency_cm-1": 203, "symmetry": "B3u (∥ a)", "relative_intensity": 0, "raman_active": false, "kinetic_energy": "As 62%, O 33%", "motion": "shifts AsO₄ groups"}, {"frequency_cm-1": 205, "symmetry": "Ag", "relative_intensity": null, "raman_active": true, "kinetic_energy": "As 61%, O 32%", "motion": "shifts AsO₄ groups"}, {"frequency_cm-1": 219, "symmetry": "B1u (∥ c)", "relative_intensity": 0, "raman_active": false, "kinetic_energy": "O 87%", "motion": "turns AsO₄ groups"}, {"frequency_cm-1": 225, "symmetry": "B2g", "relative_intensity": null, "raman_active": true, "kinetic_energy": "O 83%", "motion": "turns AsO₄ groups"}, {"frequency_cm-1": 232, "symmetry": "B3u (∥ a)", "relative_intensity": 17, "raman_active": false, "kinetic_energy": "O 75%, Sn 20%"}, {"frequency_cm-1": 238, "symmetry": "B2u (∥ b)", "relative_intensity": 0, "raman_active": false, "kinetic_energy": "O 99%", "motion": "bends AsO₄ groups"}, {"frequency_cm-1": 247, "symmetry": "Ag", "relative_intensity": null, "raman_active": true, "kinetic_energy": "O 48%, F 44%"}, {"frequency_cm-1": 248, "symmetry": "Ag", "relative_intensity": null, "raman_active": true, "kinetic_energy": "F 51%, O 41%"}, {"frequency_cm-1": 248, "symmetry": "B3u (∥ a)", "relative_intensity": 0, "raman_active": false, "kinetic_energy": "F 95%"}, {"frequency_cm-1": 273, "symmetry": "B2g", "relative_intensity": null, "raman_active": true, "kinetic_energy": "O 37%, Sn 36%"}, {"frequency_cm-1": 279, "symmetry": "B1g", "relative_intensity": null, "raman_active": true, "kinetic_energy": "O 99%", "motion": "bends AsO₄ groups"}, {"frequency_cm-1": 279, "symmetry": "Au", "relative_intensity": null, "raman_active": false, "kinetic_energy": "O 71%, As 19%", "motion": "bends AsO₄ groups"}, {"frequency_cm-1": 288, "symmetry": "B1u (∥ c)", "relative_intensity": 6, "raman_active": false, "kinetic_energy": "Sn 48%, O 27%, As 18%"}, {"frequency_cm-1": 295, "symmetry": "B3g", "relative_intensity": null, "raman_active": true, "kinetic_energy": "O 83%", "motion": "bends AsO₄ groups"}, {"frequency_cm-1": 321, "symmetry": "Au", "relative_intensity": null, "raman_active": false, "kinetic_energy": "O 77%, As 15%", "motion": "bends AsO₄ groups"}, {"frequency_cm-1": 325, "symmetry": "B1u (∥ c)", "relative_intensity": 3, "raman_active": false, "kinetic_energy": "Sn 53%, F 45%"}, {"frequency_cm-1": 328, "symmetry": "B2g", "relative_intensity": null, "raman_active": true, "kinetic_energy": "Sn 54%, F 40%"}, {"frequency_cm-1": 329, "symmetry": "B2u (∥ b)", "relative_intensity": 8, "raman_active": false, "kinetic_energy": "O 64%, As 30%", "motion": "bends AsO₄ groups"}, {"frequency_cm-1": 363, "symmetry": "B3g", "relative_intensity": null, "raman_active": true, "kinetic_energy": "O 67%, As 28%", "motion": "bends AsO₄ groups"}, {"frequency_cm-1": 364, "symmetry": "B1g", "relative_intensity": null, "raman_active": true, "kinetic_energy": "O 82%, As 15%", "motion": "bends AsO₄ groups"}, {"frequency_cm-1": 394, "symmetry": "Ag", "relative_intensity": null, "raman_active": true, "kinetic_energy": "O 95%", "motion": "bends AsO₄ groups"}, {"frequency_cm-1": 409, "symmetry": "B1u (∥ c)", "relative_intensity": 22, "raman_active": false, "kinetic_energy": "O 87%", "motion": "bends AsO₄ groups"}, {"frequency_cm-1": 410, "symmetry": "B2g", "relative_intensity": null, "raman_active": true, "kinetic_energy": "O 89%", "motion": "bends AsO₄ groups"}, {"frequency_cm-1": 413, "symmetry": "B3u (∥ a)", "relative_intensity": 0, "raman_active": false, "kinetic_energy": "O 95%", "motion": "bends AsO₄ groups"}, {"frequency_cm-1": 429, "symmetry": "Au", "relative_intensity": null, "raman_active": false, "kinetic_energy": "O 51%, Sn 29%, As 20%", "motion": "stretches Sn–O"}, {"frequency_cm-1": 430, "symmetry": "B2u (∥ b)", "relative_intensity": 8, "raman_active": false, "kinetic_energy": "O 51%, Sn 29%, As 20%", "motion": "stretches Sn–O"}, {"frequency_cm-1": 430, "symmetry": "B3g", "relative_intensity": null, "raman_active": true, "kinetic_energy": "O 56%, Sn 27%, As 16%", "motion": "stretches Sn–O"}, {"frequency_cm-1": 438, "symmetry": "B1g", "relative_intensity": null, "raman_active": true, "kinetic_energy": "O 46%, Sn 31%, As 23%", "motion": "stretches Sn–O"}, {"frequency_cm-1": 459, "symmetry": "B1u (∥ c)", "relative_intensity": 0, "raman_active": false, "kinetic_energy": "O 66%, As 28%", "motion": "bends AsO₄ groups"}, {"frequency_cm-1": 459, "symmetry": "B3u (∥ a)", "relative_intensity": 17, "raman_active": false, "kinetic_energy": "O 50%, As 26%"}, {"frequency_cm-1": 462, "symmetry": "B2g", "relative_intensity": null, "raman_active": true, "kinetic_energy": "O 70%, As 29%", "motion": "bends AsO₄ groups"}, {"frequency_cm-1": 462, "symmetry": "Ag", "relative_intensity": null, "raman_active": true, "kinetic_energy": "O 59%, As 27%", "motion": "bends AsO₄ groups"}, {"frequency_cm-1": 469, "symmetry": "B3u (∥ a)", "relative_intensity": 4, "raman_active": false, "kinetic_energy": "O 62%, As 19%, F 16%", "motion": "bends AsO₄ groups"}, {"frequency_cm-1": 470, "symmetry": "Ag", "relative_intensity": null, "raman_active": true, "kinetic_energy": "O 60%, As 19%", "motion": "bends AsO₄ groups"}, {"frequency_cm-1": 479, "symmetry": "B1u (∥ c)", "relative_intensity": 3, "raman_active": false, "kinetic_energy": "O 72%, As 24%", "motion": "bends AsO₄ groups"}, {"frequency_cm-1": 484, "symmetry": "B2g", "relative_intensity": null, "raman_active": true, "kinetic_energy": "F 93%", "motion": "stretches Sn–F"}, {"frequency_cm-1": 487, "symmetry": "B1u (∥ c)", "relative_intensity": 0, "raman_active": false, "kinetic_energy": "F 90%", "motion": "stretches Sn–F"}, {"frequency_cm-1": 493, "symmetry": "Ag", "relative_intensity": null, "raman_active": true, "kinetic_energy": "F 73%, O 16%", "motion": "stretches Sn–F"}, {"frequency_cm-1": 497, "symmetry": "B3u (∥ a)", "relative_intensity": 12, "raman_active": false, "kinetic_energy": "F 65%, O 23%", "motion": "stretches Sn–F"}, {"frequency_cm-1": 503, "symmetry": "B2g", "relative_intensity": null, "raman_active": true, "kinetic_energy": "O 68%, As 19%", "motion": "bends AsO₄ groups"}, {"frequency_cm-1": 822, "symmetry": "Ag", "relative_intensity": null, "raman_active": true, "kinetic_energy": "O 86%", "motion": "stretches As–O antisymmetrically"}, {"frequency_cm-1": 839, "symmetry": "B2g", "relative_intensity": null, "raman_active": true, "kinetic_energy": "O 85%", "motion": "stretches As–O antisymmetrically"}, {"frequency_cm-1": 851, "symmetry": "B1u (∥ c)", "relative_intensity": 46, "raman_active": false, "kinetic_energy": "O 85%", "motion": "stretches As–O antisymmetrically"}, {"frequency_cm-1": 873, "symmetry": "B3u (∥ a)", "relative_intensity": 46, "raman_active": false, "kinetic_energy": "O 87%", "motion": "stretches As–O antisymmetrically"}, {"frequency_cm-1": 875, "symmetry": "Ag", "relative_intensity": null, "raman_active": true, "kinetic_energy": "O 87%", "motion": "stretches As–O antisymmetrically"}, {"frequency_cm-1": 877, "symmetry": "B2u (∥ b)", "relative_intensity": 100, "raman_active": false, "kinetic_energy": "O 86%", "motion": "stretches As–O antisymmetrically"}, {"frequency_cm-1": 879, "symmetry": "B3g", "relative_intensity": null, "raman_active": true, "kinetic_energy": "O 86%", "motion": "stretches As–O antisymmetrically"}, {"frequency_cm-1": 879, "symmetry": "Au", "relative_intensity": null, "raman_active": false, "kinetic_energy": "O 86%", "motion": "stretches As–O antisymmetrically"}, {"frequency_cm-1": 884, "symmetry": "B1g", "relative_intensity": null, "raman_active": true, "kinetic_energy": "O 86%", "motion": "stretches As–O antisymmetrically"}, {"frequency_cm-1": 906, "symmetry": "B1u (∥ c)", "relative_intensity": 29, "raman_active": false, "kinetic_energy": "O 89%", "motion": "stretches As–O"}, {"frequency_cm-1": 927, "symmetry": "B3u (∥ a)", "relative_intensity": 1, "raman_active": false, "kinetic_energy": "O 99%", "motion": "stretches As–O symmetrically"}, {"frequency_cm-1": 927, "symmetry": "B2g", "relative_intensity": null, "raman_active": true, "kinetic_energy": "O 95%", "motion": "stretches As–O"}, {"frequency_cm-1": 960, "symmetry": "Ag", "relative_intensity": null, "raman_active": true, "kinetic_energy": "O 99%", "motion": "stretches As–O symmetrically"}, {"frequency_cm-1": 963, "symmetry": "B2g", "relative_intensity": null, "raman_active": true, "kinetic_energy": "O 88%", "motion": "stretches As–O"}, {"frequency_cm-1": 964, "symmetry": "B1u (∥ c)", "relative_intensity": 0, "raman_active": false, "kinetic_energy": "O 94%", "motion": "stretches As–O"}, {"frequency_cm-1": 974, "symmetry": "B3u (∥ a)", "relative_intensity": 0, "raman_active": false, "kinetic_energy": "O 88%", "motion": "stretches As–O antisymmetrically"}]}, "structure": {"cell": {"a": 7.867, "b": 6.596, "c": 7.503}, "sites": [["Sn", "4c", 0.1234, 0.25, 0.2479], ["As", "4c", 0.3732, 0.25, 0.8711], ["O", "4c", 0.0532, 0.25, 0.5062], ["O", "4c", 0.1934, 0.25, 0.9911], ["O", "8d", 0.1262, 0.5519, 0.2312], ["F", "4c", 0.3732, 0.25, 0.3324]], "relaxed_in": "r²SCAN", "starting_structure": "a guess, made by putting other elements into another crystal's structure, and relaxing or resizing it with learned potentials"}, "ground_state": {"method": "r²SCAN", "program": "dft", "energy_above_hull_meV_per_atom": 0, "magnetic_order": "none"}, "notes_on_the_results": {"notes": ["The Born charges, as means over directions and each element's atoms, are 4.31 for Sn, 3.68 for As, −1.68 for O and −1.28 for F. A line's dipole needn't follow from the mean Born charges, since their principal values run from −3.04 to −0.97 for O and from −2.21 to −0.79 for F.", "The lowest vibration at Γ, at 16 cm⁻¹, is too near zero to tell whether the crystal would distort."]}, "run_times": {"this_property": ["r²SCAN DFPT Γ-point phonons, permittivity and Born charges with their ground state (28 atoms, 36 k-points, further k-points of its own for the field's response): 87 s on 16 vCPUs (AMD EPYC)."]}}